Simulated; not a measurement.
{"subject": "The ideal tensile strength of the Σ51 (117)[1-10] symmetric tilt boundary of Cu (fcc)", "series": ["Tensile strength of grain boundaries in Cu (fcc): symmetric tilt about [1-10]", "Tensile strength of the Σ51 (117)[1-10] symmetric tilt boundary in fcc crystals"], "method": "Plane-wave PAW DFT in VASP 6.6.1 (our patched build, which its runs name), at 0 K, without vibrations or spin–orbit coupling. A periodic bicrystal is stretched along its boundaries' normal, with its width held at the bulk's and no shear strain, and its atoms are relaxed at each step. The strength is the highest normal stress on that path. r²SCAN, PBEsol and RPBE each have a path of their own, on their own lattice and with their own random shaking. The cell is too small for a crack or a dislocation to start locally, so this is an ideal strength, far above a real one. The cell has 48 sites, is 2.5 Å across at its narrowest, and has two equivalent boundaries about 12 Å apart. Their starting form was proposed by a search on potentials, relaxed by DFT in our DFT code, and scaled to VASP's lattice. Strains count from that clean cell's height. The steps are of 3% strain, until the stress has fallen by a fifth, or for three steps after its highest. A bicrystal goes on past such a fall while it has slid more than it has opened, and for up to six steps after its highest while its stress is rising again. Two more, of 1.5% and 0.75%, then start from the highest point so far, and from any earlier peak that it fell a fifth from. Each step's start is shaken by 0.02 Å, and relaxed without symmetry, by an optimiser of ours, to 0.008 eV/Å, or until its stress is 30% under the highest. So a stress that is marked as not fully relaxed shows only where we stopped, and might have fallen to nothing. No test for saddles follows, and the highest point usually lies slightly past an instability. The perfect crystal is stretched along the same direction, but unshaken and in its smallest cell, so no slip or longer wave can lower its strength. The datasets are Cu, the cutoff is 450 eV, and the Gaussian smearing is 0.15 eV. The bicrystal's mesh is 11×3×1. Stresses are corrected for the basis's own (Pulay) stress, which was found from the bulk's energies, and is +0.9 GPa in r²SCAN. The k-points that are listed for the lattice's runs are counted before the crystal's symmetry reduced them. The paths have no spin.", "known_errors": "In our tests, other shaking and a finer k-mesh changed 15 strengths of six boundaries by a median 2%, but one by over 10% (Cu with Bi), and moved Cu's stresses before the peak by up to 9% of its strength, and Al's by about 5%. Merely rerunning an Ir boundary that rearranges changed its strength by up to 12%. Doubling the cell's narrow side lowered the strength of Mo's Σ5 (310) by 11%, and made the Σ3 (111) of Mo and W give way sooner too, but didn't change that of NiAl's Σ5 (310). A second code, our DFT code, with the unstretched cell's height and shear relaxed, gave seven r²SCAN strengths from 5% lower to 0.5% higher. ", "lab_check": "Ideal strengths of grain boundaries have no lab check, as real ones fail from flaws at far lower stresses.", "the_perfect_crystal": {"strain_percent_and_stress_GPa": {"r²SCAN": [[0.0, 0.0], [3.0, 5.4], [6.0, 10.1], [9.0, 14.1], [12.0, 17.2], [15.0, 19.9], [18.0, 21.9], [21.0, 23.5], [24.0, 24.5], [27.0, 25.1], [30.0, 25.3], [33.0, 25.3], [33.75, 25.3], [34.5, 25.3], [36.0, 25.2], [39.0, 25.0], [42.0, 24.6]], "PBEsol": [[0.0, 0.0], [3.0, 5.7], [6.0, 10.5], [9.0, 14.6], [12.0, 17.9], [15.0, 20.6], [18.0, 22.7], [21.0, 24.3], [24.0, 25.4], [27.0, 26.0], [30.0, 26.3], [33.0, 26.4], [33.75, 26.4], [34.5, 26.4], [36.0, 26.3], [39.0, 26.2], [42.0, 25.8]], "RPBE": [[0.0, -0.1], [3.0, 4.1], [6.0, 7.7], [9.0, 10.8], [12.0, 13.2], [15.0, 15.2], [18.0, 16.8], [21.0, 17.9], [24.0, 18.7], [27.0, 19.1], [30.0, 19.3], [33.0, 19.3], [33.75, 19.3], [34.5, 19.2], [36.0, 19.2], [39.0, 19.0], [42.0, 18.7]]}, "strength_GPa": {"r²SCAN": 25.3, "PBEsol": 26.4, "RPBE": 19.3}, "r²SCAN_at_the_highest_stress": {"mean_sideways_stress_GPa": 15.9, "shear_stress_on_the_plane_GPa": 1.5}}, "the_boundary": {"strain_percent_and_stress_GPa": {"r²SCAN": [[0.0, -0.2], [3.0, 5.2], [6.0, 9.6], [9.0, 13.4], [12.0, 16.3], [15.0, 16.7], [16.5, 17.3], [17.25, 17.5], [18.0, 11.4, "not fully relaxed"], [21.0, 11.7, "not fully relaxed"], [24.0, 11.3, "not fully relaxed"]], "PBEsol": [[0.0, -0.2], [3.0, 5.4], [6.0, 10.0], [9.0, 13.9], [12.0, 17.1], [15.0, 17.9], [18.0, 18.7], [18.75, 12.5, "not fully relaxed"], [19.5, 12.3, "not fully relaxed"], [21.0, 13.2, "not fully relaxed"]], "RPBE": [[0.0, -0.4], [3.0, 3.7], [6.0, 7.2], [9.0, 10.1], [12.0, 12.5], [15.0, 12.7], [16.5, 13.1], [17.25, 9.1, "not fully relaxed"], [18.0, 8.4, "not fully relaxed"], [21.0, 8.9, "not fully relaxed"], [24.0, 8.7, "not fully relaxed"]]}, "strength_GPa": {"r²SCAN": 17.5, "PBEsol": 18.7, "RPBE": 13.1}, "r²SCAN_at_the_highest_stress": {"mean_sideways_stress_GPa": 12.5, "shear_stress_on_the_plane_GPa": 0.0}, "r²SCAN_structures": {"most_stretched_bond": {"atoms": "Cu–Cu", "length_A": {"at_0_percent": 2.6, "at_the_highest_stress": 3.9}, "its_nearer_atom_from_a_boundary_A": 0.9}, "roomiest_hole": {"at_0_percent": {"radius_to_the_nearest_nucleus_A": 1.9, "that_atom's_first_distance_from_a_boundary_A": 1}, "at_the_highest_stress": {"radius_to_the_nearest_nucleus_A": 2.2, "that_atom's_first_distance_from_a_boundary_A": 3}, "at_24_percent_not_fully_relaxed": {"radius_to_the_nearest_nucleus_A": 3.3, "that_atom's_first_distance_from_a_boundary_A": 4}}, "largest_sideways_slip_between_neighbours_A": {"at_the_highest_stress": 0.9, "at_24_percent_not_fully_relaxed": 3.3}}}, "result": {"strength_GPa": {"r²SCAN": 17.5, "PBEsol": 18.7, "RPBE": 13.1}, "change_from_the_perfect_crystal_percent": {"r²SCAN": -30.8, "PBEsol": -29.4, "RPBE": -32.1}, "agreement": "The methods span 30% of the highest strength. In r²SCAN, PBEsol and RPBE it's weaker than the perfect crystal."}, "structure": {"about": "The bicrystal at its highest stress, relaxed in r²SCAN, in Cartesian Å. Its boundaries began near 0.5 and 0.0 of its height.", "cell": [[2.533, 0.0, 0.0], [1.267, 9.046, 0.0], [0.0, 0.0, 28.848]], "atoms": ["Cu 1.91 8.53 0.87", "Cu 1.90 4.59 1.56", "Cu 0.62 2.12 1.39", "Cu 3.18 6.81 2.45", "Cu 1.90 0.35 3.02", "Cu 1.88 2.83 3.61", "Cu 1.92 5.30 4.19", "Cu 1.90 7.77 4.71", "Cu 0.62 1.20 5.28", "Cu 0.63 3.68 5.85", "Cu 3.18 6.17 6.43", "Cu 3.16 8.62 6.94", "Cu 1.89 2.07 7.54", "Cu 1.91 4.56 8.08", "Cu 1.90 7.02 8.74", "Cu 0.62 0.43 9.13", "Cu 0.63 2.94 9.73", "Cu 3.17 5.36 10.33", "Cu 3.16 7.99 10.97", "Cu 1.92 0.89 12.81", "Cu 1.90 3.71 12.04", "Cu 3.17 5.33 13.80", "Cu 1.91 7.78 13.56", "Cu 0.65 2.74 14.23", "Cu 1.90 0.53 15.30", "Cu 1.91 4.46 15.98", "Cu 3.19 6.94 15.81", "Cu 0.63 2.25 16.87", "Cu 1.91 8.71 17.44", "Cu 1.92 6.22 18.04", "Cu 1.89 3.76 18.61", "Cu 1.90 1.28 19.13", "Cu 3.18 7.85 19.70", "Cu 3.17 5.37 20.27", "Cu 0.63 2.89 20.85", "Cu 0.65 0.43 21.36", "Cu 1.91 6.99 21.97", "Cu 1.90 4.49 22.50", "Cu 1.90 2.03 23.17", "Cu 3.18 8.62 23.56", "Cu 3.17 6.11 24.15", "Cu 0.64 3.70 24.75", "Cu 0.64 1.06 25.39", "Cu 1.88 8.17 27.23", "Cu 1.90 5.34 26.47", "Cu 0.64 3.73 28.23", "Cu 1.89 1.28 27.99", "Cu 3.16 6.32 28.65"]}, "run_times": ["r²SCAN stresses of the perfect crystal, for its lattice, in VASP (1 atoms): 138 s on 16 vCPUs (AMD EPYC).", "PBEsol stresses of the perfect crystal, for its lattice, in VASP (1 atoms): 50 s on 16 vCPUs (AMD EPYC).", "RPBE stresses of the perfect crystal, for its lattice, in VASP (1 atoms): 86 s on 16 vCPUs (AMD EPYC).", "r²SCAN relaxation in VASP, 11 runs (48 atoms): 1,806 to 9,231 s each on 32 vCPUs (AMD EPYC).", "PBEsol relaxation in VASP, 10 runs (48 atoms): 919 to 3,236 s each on 32 vCPUs (AMD EPYC, Intel Xeon).", "RPBE relaxation in VASP, 11 runs (48 atoms): 786 to 7,170 s each on 32 vCPUs (AMD EPYC, Intel Xeon).", "r²SCAN relaxation in VASP, 17 runs (1 atoms): 147 to 198 s each on 16 vCPUs (AMD EPYC, Intel Xeon).", "PBEsol relaxation in VASP, 17 runs (1 atoms): 33 to 84 s each on 16 vCPUs (AMD EPYC, Intel Xeon).", "RPBE relaxation in VASP, 17 runs (1 atoms): 51 to 104 s each on 16 vCPUs (AMD EPYC, Intel Xeon)."]}